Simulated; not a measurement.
{"series": "Adsorption of MoCl5 on the Cl-ended (100) faces of Si and Ge", "what_changes": "the share of Ge", "about": "These values are gathered from the members' own records, and the series may have further members that aren't given here. A pair of members is compared in the methods that have both. The methods disagree on it if two put it in opposite orders, each by more than any stated margin, and it's otherwise too close to tell if one is within that margin. Signs are counted likewise. A percentage is null where the mean size is within the margin. Agreement between methods doesn't show that they're right.", "quantities": [{"quantity": "adsorption energy, in eV", "methods_and_checks": ["Plane-wave PAW DFT, with one adsorbate in a periodic slab's cell. A learned potential proposed the poses, r²SCAN+rVV10 relaxed the best, and the other functionals took its lowest structure, which they relaxed again on metals and left as it was elsewhere, so another form may be lower in them. Each value is for the lowest structure found in which the adsorbate stays whole, counted from the clean slab and the free adsorbate, and is negative for binding. A member that reacted in every start, or in effect in its lowest structure, is missing. Reactions weren't searched for and no barrier was calculated, so a member with no remark on a lower product may be only metastable too. Members can also differ in their cell, as each one's coverage shows, and unlike surfaces in their slab's thickness and in how fully they're ended."], "members": [{"member": "Si(100)-(2×1), with one Cl on each dimer atom", "note": "0.8 per nm²; no bond to the surface; its class is unchecked against measurements", "r²SCAN+rVV10": -0.4, "rev-vdW-DF2": -0.35, "RPBE-D3": -0.38, "HSE06-D3": -0.52, "ωB97M-V": -0.45}, {"member": "Si₀.₅Ge₀.₅(100)-(2×1), with one Cl on each dimer atom", "note": "0.8 per nm²; no bond to the surface; its class is unchecked against measurements", "r²SCAN+rVV10": -0.41, "rev-vdW-DF2": -0.35, "RPBE-D3": -0.32, "HSE06-D3": -0.53, "ωB97M-V": -0.49}, {"member": "Ge(100)-(2×1), with one Cl on each dimer atom", "note": "0.8 per nm²; no bond to the surface; its class is unchecked against measurements", "r²SCAN+rVV10": -0.4, "rev-vdW-DF2": -0.34, "RPBE-D3": -0.38, "HSE06-D3": -0.52, "ωB97M-V": -0.44}], "agreement": {"margin": 0.05, "all methods": {"on_each_member's_sign": {"agree": 3, "disagree": 0}, "on_each_pair's_order": {"agree": 0, "disagree": 0, "too_close_to_tell": 3}}, "rev-vdW-DF2 against r²SCAN+rVV10": {"on_each_member's_sign": {"agree": 3, "disagree": 0}, "on_each_pair's_order": {"agree": 0, "disagree": 0, "too_close_to_tell": 3}, "mean_difference": 0.0567, "mean_absolute_difference_as_percent_of_the_mean_size": 14.0, "mean_absolute_difference_in_changes_between_members_as_percent_of_their_mean_size": null}, "RPBE-D3 against r²SCAN+rVV10": {"on_each_member's_sign": {"agree": 3, "disagree": 0}, "on_each_pair's_order": {"agree": 0, "disagree": 0, "too_close_to_tell": 3}, "mean_difference": 0.0433, "mean_absolute_difference_as_percent_of_the_mean_size": 10.7, "mean_absolute_difference_in_changes_between_members_as_percent_of_their_mean_size": null}, "HSE06-D3 against r²SCAN+rVV10": {"on_each_member's_sign": {"agree": 3, "disagree": 0}, "on_each_pair's_order": {"agree": 0, "disagree": 0, "too_close_to_tell": 3}, "mean_difference": -0.12, "mean_absolute_difference_as_percent_of_the_mean_size": 29.8, "mean_absolute_difference_in_changes_between_members_as_percent_of_their_mean_size": null}, "ωB97M-V against r²SCAN+rVV10": {"on_each_member's_sign": {"agree": 3, "disagree": 0}, "on_each_pair's_order": {"agree": 0, "disagree": 0, "too_close_to_tell": 3}, "mean_difference": -0.0567, "mean_absolute_difference_as_percent_of_the_mean_size": 14.0, "mean_absolute_difference_in_changes_between_members_as_percent_of_their_mean_size": null}}}]}